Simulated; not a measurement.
{"formula": "Fr2KGa9", "space_group": "I-4m2", "property": "orbital make-up of the electronic states", "method": {"name": "r²SCAN, with Löwdin's projections of the states", "program": "our DFT code", "known_error": "In our tests on 61 crystals, our DFT code and VASP agreed within 0.05 eV on a centre and 1 point on a share nine times in ten, but another choice of orbitals often changes a share by 10 to 60% of itself, and typically moves a centre by 0.1 eV, or by 0.3 for an early metal's d and 0.7 for a metal's p."}, "notes": ["Our DFT code projects the states on free atoms' orbitals, made orthogonal by Löwdin's method, and our own script averages over energy, so counts and shares are approximate.", "A shell's centre is the mean energy of the middle 80% of its filled states, over all its element's atoms, and its marks are the means around their 10% and 90% points. Its count includes its share of the bonds, so a formally empty shell has one too.", "Energies are from the valence-band top, and states are counted down to −17 eV. A shell may have gaps between its marks, so its centre is a mean and needn't be a level. Weight in a distant band can pull a mark far out, and the centre too.", "The shares of the highest filled and the lowest empty state are means over any states that are degenerate with them. Those within 0.3 eV can differ, since a flatter band nearby can outweigh that state.", "The rest of the states lies in shells that aren't named, such as most elements' outer s, or in no orbital, as between the atoms. Most metals' empty p shells aren't projected on, so their neighbours' counts and shares take in part of that weight.", "The values leave out spin–orbit coupling.", "The remaining notes are on the crystal's structure and ground state.", "Nearly all the compounds of Fr from which the hull is built are copies of like elements' compounds, so a missing competing phase is likelier than usual."], "caution": "The crystal's structure or ground state is in some doubt; see the notes after the results.", "structure": {"cell": {"a": 6.422, "c": 15.047}, "sites": [["Fr", "4e", 0, 0, 0.1248], ["K", "2c", 0, 0.5, 0.25], ["Ga", "2d", 0, 0.5, 0.75], ["Ga", "8i", 0.1917, 0, 0.3604], ["Ga", "8i", 0.2914, 0, 0.5262]], "relaxed_in": "r²SCAN", "starting_structure": "a guess, made by putting other elements into another crystal's structure, with its cell estimated from like compounds, by learned potentials and a fit to DFT's volumes"}, "values": {"filled_shells": {"K 3p": {"electrons_per_atom": 6.0, "centre_eV": -15.77, "lower_mark_eV": -15.8, "upper_mark_eV": -15.7}, "Ga 4s": {"electrons_per_atom": 1.1, "centre_eV": -6.1, "lower_mark_eV": -9.9, "upper_mark_eV": -2.7}, "Ga 4p": {"electrons_per_atom": 2.2, "centre_eV": -3.02, "lower_mark_eV": -8.4, "upper_mark_eV": -0.7}}, "shares_within_0.3_eV_of_the_valence_band_top_percent": {"Ga 4p": 87, "Ga 4s": 9, "the rest": 5}, "shares_within_0.3_eV_of_the_conduction_band_bottom_percent": {"Ga 4p": 64, "Ga 4s": 27, "the rest": 10}, "shares_of_the_highest_filled_state_percent": {"Ga 4p": 93, "Ga 4s": 3, "the rest": 4}, "shares_of_the_lowest_empty_state_percent": {"Ga 4p": 47, "Ga 4s": 45, "the rest": 8}}, "ground_state": {"method": "r²SCAN", "program": "our DFT code", "energy_above_hull_meV_per_atom": 0, "magnetic_order": "none"}, "notes_on_the_results": {"notes": ["The highest energy at which K 3p holds most of the states is −15.71 eV, and the next band begins 0.25 eV above that.", "The remaining notes are on the crystal's structure and ground state.", "In r²SCAN, a gap as narrow as this crystal's is often half the real one, or less."]}, "run_times": {"this_property": ["Our DFT code, r²SCAN single point with density of states (12 atoms, 5×5×5 k-mesh, 10×10×10 k-mesh for the density of states): 73 s on 16 vCPUs (Intel Xeon)."]}}